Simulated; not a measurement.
{"formula": "V3MnRu4", "space_group": "R-3m", "property": "magnetocrystalline anisotropy and orbital moments", "method": {"name": "r²SCAN with spin–orbit coupling, in the projected form, by second variation, summed by tetrahedra", "program": "dft", "known_error": "On 20 ferromagnetic metals in our tests, given their measured structures and orders, it had the measured easy direction for 16 and the anisotropy constant within a factor of two for 10, but another order can reverse its sign. r²SCAN has no unique form for spins that can tilt. On 60 random magnets with small cells, in the DFT code but with smearing, older PAW data and coarser k-meshes, the spin–orbit part in its multicollinear form, which we trust less, differed from the projected form's by a median of 21%, and had the other sign for 6. In the projected form, second variation came within 10% of self-consistent runs for 56 of the 58 of those that had both."}, "notes": ["The anisotropy is for 0 K, and includes the dipolar energy. We haven't tested the orbital moments against measurements.", "An element's sites are numbered as they come in the structure.", "The remaining notes are on the crystal's structure and ground state.", "r²SCAN can give a metal moments that are too large, or that the real one lacks, and can choose the wrong order."], "caution": "Some of these results are doubtful; see the notes after them.", "structure": {"cell": {"a": 4.24, "c": 20.687}, "sites": [["V", "3a", 0, 0, 0], ["V", "6c", 0, 0, 0.246], ["Mn", "3b", 0, 0, 0.5], ["Ru", "6c", 0, 0, 0.121], ["Ru", "6c", 0, 0, 0.3712]], "relaxed_in": "r²SCAN", "starting_structure": "a guess, made by putting other elements into another crystal's structure, and relaxing or resizing it with learned potentials"}, "values": {"anisotropy_constant_MJ_per_m3": -0.17, "anisotropy_energy_meV_per_magnetic_atom": -0.11, "easy_plane_at_right_angles_to": "c", "direction_is_clear_of_the_k_point_error": true, "orbital_moments_μB": {"spins along c": {"V2": 0.005, "Mn": 0.016, "Ru1": 0.003}, "spins along a": {"V2": 0.002, "Mn": 0.018, "Ru1": 0.003}}}, "ground_state": {"method": "r²SCAN", "program": "dft", "energy_above_hull_meV_per_atom": 0, "magnetic_order": "antiferromagnetic"}, "notes_on_the_results": {"notes": ["In the calculated order, spins are parallel out to 4.24 Å, and opposed in all of the Mn–Mn pairs at 7.32 Å and in none at 7.34 Å. The real crystal's pattern can be another.", "Spin–orbit coupling is added to the collinear state by second variation. In r²SCAN the spin moments within atomic spheres are V2 ±0.06, Mn ±3.77, Ru1 ±0.22, Ru2 ±0.07 μB.", "The spins lie in the plane at right angles to c. Along c they cost 0.115 meV per magnetic atom more, so K = −0.171 MJ/m³, to within about 0.003 from the k-points and how they are summed.", "In meV per magnetic atom, the energy along a less that along c is made of +0.004 from spin–orbit coupling in second variation with smearing, −0.004 from removing the smearing and −0.114 from the dipolar fields between the atoms (without a sample's shape). Half the change in each element's spin–orbit energy is V −0.015, Mn −0.044, Ru +0.058. That splits what two elements cause together equally between them, and would add up to the first part if second order were exact. The shares leave out what removing the smearing adds, so they are at best a rough guide to which element causes the anisotropy.", "Orbital moments are means over a site's atoms, projected on orthogonalised (Löwdin) atomic orbitals, in second variation, and positive where parallel to the atom's spin.", "The elements' parts nearly cancel, so second variation may be far off a self-consistent result.", "The dipolar part is summed over the spin density of the run without spin–orbit coupling. It leaves out each atom's field on itself, taking an atom to be all the points that lie nearest to it. With touching spheres as the atoms, it would be −0.115 meV per magnetic atom, in place of −0.114.", "In its projected form, r²SCAN sees the spin density only along the direction that is being tested, so a tilt of the spins away from that direction has no exchange field.", "By the DFT code's own check, second variation's spin–orbit part may be off even in sign, through terms of higher order in the coupling or too coarse a k-mesh.", "The finest k-mesh has 1,568 points. The directions' energies are summed on it by tetrahedra, which have no smearing but converge more slowly with the k-mesh. The density, the spin and orbital moments and the elements' shares have a Gaussian smearing of 0.1 eV. The PAW data and the cutoff, of 528 eV, are the defaults of the DFT code."]}, "run_times": {"this_property": ["r²SCAN single point (16 atoms, 196 k-points, spin-polarised): 41 s on 4 vCPUs (Intel Xeon).", "NumPy and SciPy, dipolar sum over the spin density: 12 s on 4 vCPUs (Intel Xeon).", "r²SCAN single point with force-theorem magnetic anisotropy, continued from the converged state, 2 runs (16 atoms, 196 k-points, spin-polarised): 2.1 min and 6.9 min (1,568-point k-mesh for the non-self-consistent bands) on 4 vCPUs (Intel Xeon).", "Together these used 39 vCPU-minutes."]}}